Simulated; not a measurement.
{"material": "F-43m AlP(111)A on P2₁/c La₂SiO₅(100)", "family": "junctions of semiconductors and insulators", "design": {"substrate": "La2SiO5", "film": "AlP", "fit": 1}, "method": "One abrupt interface between two stoichiometric slabs in vacuum, at 0 K, with the film strained to the substrate. Indices are on the axes of each space group's standard setting. Each crystal was relaxed beforehand in r²SCAN+rVV10 in VASP. The learned potential PET-MAD ranked its faces and endings, and with D3 chose the arrangement, and but for magnetic metals and some other magnets set the film's thinning and inner displacements and each slab's far face, which DFT holds as they are. r²SCAN+rVV10 in our DFT code (PAW, 480 eV, dipole correction) relaxed up to 6 Å on each side of the interface, and the same atoms of each slab alone, for up to three pairs of endings. The values are those of the pair with the highest work of separation less the cost of its two cuts, which is the potential's less what the bare slabs gain in DFT. Band edges are those of the unstrained bulk crystals in HSE06, plus any spin–orbit shift from r²SCAN in VASP, lined up by the atoms' potentials in each slab's middle, and followed to the interface along any field there.", "check_against_measurements": {"summary": "The valence offsets were compared with published measurements on 103 pairs, whatever face was measured, and the conduction offsets on 40, many of them derived from measured gaps. They were 0.91 and 0.93 eV off (root mean square). Half of the valence offsets were within 0.38 eV, but 19 missed by over 1 eV, and the worst by 3.9 eV. Sorted afterwards, those with a face that is said to be made neutral by a partly filled plane, or with a warning of a field, did no better than predicting no change, and those with a gap of over 6 eV were about 1.2 eV off. The work and the dipole are unchecked. About a fifth of the library was added after this comparison: most of its magnets, ordered alloys and semimetals, every crystal of over 24 atoms, and those with Pr, Nd or a noble gas.", "properties": {"valence offset": {"bar": "missed, with a mean error in a change of 0.92 eV, against a bar of 0.35 and 1.76 for predicting no change", "least_change_taken_as_resolved": "0.95 eV"}, "conduction offset": {"bar": "missed, with a mean error in a change of 0.70 eV, against a bar of 0.35 and 1.42 for predicting no change", "least_change_taken_as_resolved": "0.95 eV"}}}, "known_limit": "Our DFT code often warns that a k-mesh, which is shifted off Γ, lacks the crystal's symmetry. For 107 bulk crystals with that warning, the HSE06 gaps were within 0.1 eV of VASP's. Its effect on the slabs is untested.", "warnings": ["Only those faces of La₂SiO₅ that have small cells were tried, so it may have one of lower energy.", "Nothing tests how far the two crystals would react in time, or whether this interface could be grown. Other faces, endings or oxygen contents can give very different values."], "caution": "Some of these results are doubtful; see the notes after them.", "substrate": {"formula": "La2SiO5", "space_group": "P2_1/c", "lattice_lengths_A": [9.279, 7.502, 7.012], "face": "(100)", "cells_in_the_ending": 1, "outer_planes_before_relaxing": "La₂O₂, O₂ at 0.4 Å, Si₂O₂ at 1.0 Å, O₄ at 2.6 Å", "on_the_relaxed_bare_face": "each element's outermost atom lies at a depth of 0.0 Å for O, 0.1 Å for La and 0.6 Å for Si", "hse06_gap_eV": 6.24, "r2scan_rvv10_gap_without_spin_orbit_coupling_eV": 5.07, "spin_orbit_coupling_included": true, "bare_ionisation_energy_eV": 6.04, "bare_electron_affinity_eV": -0.2}, "film": {"formula": "AlP", "space_group": "F-43m", "lattice_lengths_A": [5.464, 5.464, 5.464], "face": "(111)A", "cells_in_the_ending": 4, "outer_planes_before_relaxing": "Al₃, P₄ at 0.8 Å", "on_the_relaxed_bare_face": "each element's outermost atom lies at a depth of 0.0 Å for Al and 0.0 Å for P", "note": "The lattice lengths are the unstrained crystal's, and the bare levels the strained film's.", "hse06_gap_eV": 2.27, "r2scan_rvv10_gap_without_spin_orbit_coupling_eV": 1.86, "spin_orbit_coupling_included": false, "bare_ionisation_energy_eV": 5.46, "bare_electron_affinity_eV": 3.19}, "fit": "8 cells of AlP(111)A on 2 of La₂SiO₅(100), with [10-1] along [010], in 105.2 Å² and 304 atoms; the film is strained by +4.8% and −2.9% in the plane and −0.3% along its normal", "values": {"valence_offset_eV": 2.96, "conduction_offset_eV": -1.01, "work_of_separation_J_per_m2": 1.47, "shortest_distance_across_A": 1.83, "interface_dipole_eV": 2.38, "alignment": "straddling (type I), with the lower conduction edge in AlP and the higher valence edge in AlP"}, "standard_errors": {}, "definitions": {"valence_offset_eV": "The film's valence edge less the substrate's.", "conduction_offset_eV": "The film's conduction edge less the substrate's.", "work_of_separation_J_per_m2": "The energy to part the interface into two relaxed slabs, with the film still strained.", "shortest_distance_across_A": "The shortest distance between an atom of the substrate and one of the film.", "interface_dipole_eV": "How far joining raises the film's levels against the substrate's, from where a common vacuum level puts them."}, "search": ["the learned potential PET-MAD, with D3's dispersion, relaxed 32 placings of 2 pairs of endings, and has a work of separation of 1.46 J/m² for this one", "La₂SiO₅ ends, before relaxing and in one cell of its face, in La₂O₂, O₂ at 0.4 Å, Si₂O₂ at 1.0 Å, O₄ at 2.6 Å", "AlP(111)A is made neutral by a partly filled outer plane, and ends, before relaxing and in 4 cells of its face, in Al₃, P₄ at 0.8 Å"], "other_endings": ["in the same DFT with AlP ending in P, Al₄ at 2.4 Å, which ranks 1.38 J/m² behind: valence offset −0.27 eV, conduction offset −4.24 eV, dipole +0.19 eV and work of separation 0.32 J/m², with a bare ionisation energy of 6.50 eV for AlP and P–La nearest across (its joined cell's furthest atom, of P, moved 2.46 Å; less sure, for states deep in a bare slab's gap, a rearranged joined cell and a rearranged bare slab)"], "bonding": "shortest distance across 1.83 Å (Al–O, the film's atom first); contacts within 1.17 times their covalent radii and 0.7 Å of both atoms' shortest: Al–O 5.7 per nm² at 1.83–1.96 Å, P–La 9.5 per nm² at 3.04–3.62 Å", "structure": {"cell_A": [[0.0, 7.502, 0.0], [-14.023, 0.0, 0.0], [0.0, 0.0, 60.48]], "symbols": "O O La La O O Si Si O O O O O O La La La La O O O O O O Si Si O O La La O O O O La La O O Si Si O O O O O O La La La La O O O O O O Si Si O O La La O O O O La La O O Si Si O O O O O O La La La La O O O O O O Si Si O O La La O O O O La La O O Si Si O O O O O O La La La La O O O O O O Si Si O O La La O O O O La La O O Si Si O O O O O O La La La La O O O O O O Si Si O O La La O O O O La La O O Si Si O O O O O O La La La La O O O O O O Si Si O O La La O O Al P P P P Al Al Al Al P P P P Al Al Al Al P P P P Al Al Al Al P P P P Al Al Al Al P P P P Al Al Al Al P P P P Al Al Al Al P P P P Al Al Al Al P P P P Al Al Al Al P P P P Al Al Al Al P P P P Al Al Al Al P P P P Al Al Al Al P P P P Al Al Al Al P P P P Al Al Al Al P P P P Al Al Al", "substrate_atoms": 192, "positions_from_the_learned_potential_A": [[-3.82, 2.06, 7.04], [-0.32, 1.68, 7.05], [-3.93, 4.42, 7.02], [-0.43, 6.83, 7.01], [-1.63, 4.18, 7.0], [-5.14, 7.06, 7.0], [-4.02, 0.57, 7.63], [-0.51, 3.17, 7.63], [-6.2, 4.18, 7.66], [-2.7, 7.07, 7.66], [-4.26, 0.82, 9.27], [-0.76, 2.93, 9.28], [-3.88, 4.63, 9.27], [-0.37, 6.61, 9.27], [-6.22, 4.69, 10.15], [-2.71, 6.56, 10.15], [-2.99, 2.74, 10.4], [-6.49, 1.01, 10.39], [-5.26, 2.82, 11.28], [-1.75, 0.93, 11.28], [-4.99, 6.49, 11.35], [-1.49, 4.76, 11.35], [-2.89, 3.22, 12.86], [-6.4, 0.53, 12.86], [-5.18, 6.92, 12.91], [-1.68, 4.34, 12.91], [-0.41, 3.47, 13.49], [-3.92, 0.28, 13.49], [-5.09, 2.6, 13.71], [-1.58, 1.15, 13.71], [-5.42, 5.65, 13.87], [-1.92, 5.61, 13.87], [-6.73, 1.86, 15.5], [-3.22, 1.89, 15.5], [-0.05, 4.91, 15.66], [-3.55, 6.35, 15.66], [-4.72, 4.03, 15.87], [-1.22, 7.22, 15.87], [-6.96, 0.58, 16.45], [-3.46, 3.17, 16.45], [-2.25, 4.28, 16.5], [-5.75, 6.97, 16.5], [-0.15, 0.99, 18.03], [-3.66, 2.76, 18.03], [-6.9, 4.7, 18.08], [-3.39, 6.55, 18.08], [-2.15, 4.69, 18.98], [-5.66, 6.57, 18.98], [-5.95, 2.82, 19.18], [-2.44, 0.94, 19.18], [-1.2, 2.8, 20.07], [-4.71, 0.95, 20.07], [-0.94, 6.51, 20.13], [-4.44, 4.74, 20.13], [-5.85, 3.22, 21.65], [-2.35, 0.53, 21.65], [-1.13, 6.92, 21.71], [-4.64, 4.34, 21.71], [-3.38, 3.47, 22.28], [-6.88, 0.28, 22.28], [-1.04, 2.6, 22.5], [-4.55, 1.15, 22.5], [-1.37, 5.65, 22.66], [-4.88, 5.61, 22.66], [-2.68, 1.86, 24.29], [-6.18, 1.89, 24.29], [-3.01, 4.91, 24.45], [-6.52, 6.35, 24.45], [-0.67, 4.03, 24.67], [-4.18, 7.22, 24.67], [-2.91, 0.58, 25.25], [-6.42, 3.17, 25.25], [-5.21, 4.28, 25.3], [-1.7, 6.97, 25.3], [-3.12, 0.97, 26.83], [-6.63, 2.73, 26.81], [-2.82, 4.65, 26.87], [-6.36, 6.5, 26.88], [-5.09, 4.63, 27.74], [-1.59, 6.51, 27.74], [-1.91, 2.8, 28.02], [-5.39, 0.87, 27.96], [-4.27, 2.72, 28.93], [-0.74, 0.93, 28.81], [-3.9, 6.38, 28.91], [-0.29, 4.64, 29.08], [-1.96, 3.32, 30.46], [-5.44, 0.24, 30.42], [-4.08, 6.8, 30.49], [-0.62, 4.25, 30.64], [-6.6, 3.05, 31.41], [-2.95, 0.42, 30.82], [-4.12, 2.48, 31.28], [-0.71, 0.8, 31.16], [-3.96, 5.46, 31.41], [-0.57, 5.64, 31.51], [-10.84, 2.06, 7.04], [-7.33, 1.68, 7.05], [-10.95, 4.42, 7.02], [-7.44, 6.83, 7.01], [-8.64, 4.18, 7.0], [-12.15, 7.06, 7.0], [-11.03, 0.57, 7.63], [-7.52, 3.17, 7.63], [-13.21, 4.18, 7.66], [-9.71, 7.07, 7.66], [-11.27, 0.82, 9.27], [-7.77, 2.93, 9.28], [-10.89, 4.63, 9.27], [-7.39, 6.61, 9.27], [-13.23, 4.69, 10.15], [-9.73, 6.56, 10.15], [-10.0, 2.74, 10.4], [-13.5, 1.01, 10.39], [-12.27, 2.82, 11.28], [-8.76, 0.93, 11.28], [-12.0, 6.49, 11.35], [-8.5, 4.76, 11.35], [-9.9, 3.22, 12.86], [-13.41, 0.53, 12.86], [-12.2, 6.92, 12.91], [-8.69, 4.34, 12.91], [-7.42, 3.47, 13.49], [-10.93, 0.28, 13.49], [-12.1, 2.6, 13.71], [-8.6, 1.15, 13.71], [-12.43, 5.65, 13.87], [-8.93, 5.61, 13.87], [-13.74, 1.86, 15.5], [-10.23, 1.89, 15.5], [-7.06, 4.91, 15.66], [-10.57, 6.35, 15.66], [-11.74, 4.03, 15.87], [-8.23, 7.22, 15.87], [-13.98, 0.58, 16.45], [-10.47, 3.17, 16.45], [-9.26, 4.28, 16.5], [-12.76, 6.97, 16.5], [-7.16, 0.99, 18.03], [-10.67, 2.76, 18.03], [-13.91, 4.7, 18.08], [-10.4, 6.55, 18.08], [-9.16, 4.69, 18.98], [-12.67, 6.57, 18.98], [-12.96, 2.82, 19.18], [-9.46, 0.94, 19.18], [-8.22, 2.8, 20.07], [-11.72, 0.95, 20.07], [-7.95, 6.51, 20.13], [-11.46, 4.74, 20.13], [-12.87, 3.22, 21.65], [-9.36, 0.53, 21.65], [-8.15, 6.92, 21.71], [-11.65, 4.34, 21.71], [-10.39, 3.47, 22.28], [-13.89, 0.28, 22.28], [-8.05, 2.6, 22.5], [-11.56, 1.15, 22.5], [-8.38, 5.65, 22.66], [-11.89, 5.61, 22.66], [-9.69, 1.86, 24.29], [-13.19, 1.89, 24.29], [-10.02, 4.91, 24.45], [-13.53, 6.35, 24.45], [-7.69, 4.03, 24.67], [-11.19, 7.22, 24.67], [-9.93, 0.58, 25.25], [-13.43, 3.17, 25.25], [-12.22, 4.28, 25.3], [-8.71, 6.97, 25.3], [-10.09, 1.03, 26.81], [-13.65, 2.8, 26.83], [-9.84, 4.69, 26.93], [-13.37, 6.54, 26.91], [-12.1, 4.76, 27.86], [-8.6, 6.52, 27.7], [-8.94, 2.82, 28.05], [-12.42, 1.01, 27.96], [-11.22, 2.86, 28.94], [-7.74, 0.91, 28.88], [-10.72, 6.82, 28.86], [-7.17, 4.61, 29.09], [-8.92, 3.45, 30.49], [-12.56, 0.38, 30.31], [-11.26, 6.93, 30.41], [-7.51, 4.25, 30.65], [-13.64, 3.14, 31.4], [-10.19, 0.28, 31.35], [-11.09, 3.33, 31.43], [-7.73, 0.68, 31.13], [-11.57, 5.41, 30.78], [-7.37, 5.65, 31.48], [-4.24, 6.4, 53.48], [-12.33, 0.83, 52.58], [-1.83, 2.65, 52.75], [-12.33, 4.47, 52.58], [-2.07, 6.39, 52.63], [-3.0, 0.93, 51.73], [-13.67, 6.4, 52.1], [-3.0, 4.36, 51.73], [-13.74, 2.65, 51.74], [-13.66, 2.64, 49.4], [-3.14, 4.51, 49.39], [-13.68, 6.39, 49.63], [-3.14, 0.77, 49.39], [-11.38, 6.39, 48.68], [-0.86, 0.77, 48.68], [-11.38, 2.64, 48.68], [-0.86, 4.52, 48.68], [-0.82, 4.52, 46.32], [-11.34, 2.64, 46.32], [-0.82, 0.77, 46.32], [-11.34, 6.39, 46.32], [-12.55, 0.77, 45.54], [-2.03, 2.64, 45.54], [-12.55, 4.52, 45.54], [-2.03, 6.39, 45.54], [-1.99, 6.39, 43.17], [-12.51, 4.52, 43.17], [-1.99, 2.64, 43.17], [-12.51, 0.77, 43.17], [-13.72, 2.64, 42.39], [-3.2, 4.52, 42.39], [-13.72, 6.39, 42.39], [-3.2, 0.77, 42.39], [-3.16, 0.77, 40.03], [-13.68, 6.39, 40.03], [-3.16, 4.52, 40.03], [-13.68, 2.64, 40.03], [-0.86, 4.52, 39.25], [-11.38, 2.64, 39.25], [-0.86, 0.77, 39.25], [-11.38, 6.39, 39.25], [-11.44, 6.43, 36.91], [-0.9, 0.87, 36.88], [-11.41, 2.62, 36.87], [-0.93, 4.55, 36.89], [-2.09, 6.48, 36.16], [-12.63, 4.53, 36.22], [-2.15, 2.71, 35.99], [-12.67, 0.78, 36.07], [-12.74, 0.73, 33.62], [-2.19, 2.92, 33.58], [-12.45, 4.58, 33.92], [-2.14, 6.9, 33.88], [-0.11, 5.99, 33.27], [-3.33, 5.13, 33.1], [-13.87, 2.94, 33.31], [-11.25, 2.65, 53.48], [-5.32, 4.58, 52.58], [-8.84, 6.4, 52.75], [-5.32, 0.72, 52.58], [-9.08, 2.64, 52.63], [-10.01, 4.68, 51.73], [-6.66, 2.65, 52.1], [-10.01, 0.61, 51.73], [-6.73, 6.4, 51.74], [-6.65, 6.39, 49.4], [-10.15, 0.76, 49.39], [-6.67, 2.64, 49.63], [-10.15, 4.53, 49.39], [-4.37, 2.64, 48.68], [-7.88, 4.52, 48.68], [-4.37, 6.39, 48.68], [-7.88, 0.77, 48.68], [-7.83, 0.77, 46.32], [-4.33, 6.39, 46.32], [-7.83, 4.52, 46.32], [-4.33, 2.64, 46.32], [-5.54, 4.52, 45.54], [-9.04, 6.39, 45.54], [-5.54, 0.77, 45.54], [-9.04, 2.64, 45.54], [-9.0, 2.64, 43.17], [-5.5, 0.77, 43.17], [-9.0, 6.39, 43.17], [-5.5, 4.52, 43.17], [-6.71, 6.39, 42.39], [-10.21, 0.77, 42.39], [-6.71, 2.64, 42.39], [-10.21, 4.52, 42.39], [-10.17, 4.52, 40.03], [-6.66, 2.64, 40.03], [-10.17, 0.77, 40.03], [-6.66, 6.39, 40.03], [-7.88, 0.77, 39.25], [-4.37, 6.39, 39.25], [-7.88, 4.52, 39.25], [-4.37, 2.64, 39.25], [-4.4, 2.56, 36.87], [-7.93, 4.45, 36.9], [-4.4, 6.41, 36.9], [-7.92, 0.72, 36.87], [-9.14, 2.58, 36.05], [-5.66, 0.72, 36.0], [-9.15, 6.33, 36.13], [-5.6, 4.48, 36.31], [-5.52, 4.47, 33.99], [-9.3, 5.96, 33.85], [-5.74, 0.63, 33.56], [-9.19, 2.49, 33.64], [-6.85, 2.68, 33.32], [-10.32, 0.4, 33.22], [-7.07, 6.05, 33.28]], "relaxed_positions_A": [[-3.82, 2.06, 7.04], [-0.32, 1.68, 7.05], [-3.93, 4.42, 7.02], [-0.43, 6.83, 7.01], [-1.63, 4.18, 7.0], [-5.14, 7.06, 7.0], [-4.02, 0.57, 7.63], [-0.51, 3.17, 7.63], [-6.2, 4.18, 7.66], [-2.7, 7.07, 7.66], [-4.26, 0.82, 9.27], [-0.76, 2.93, 9.28], [-3.88, 4.63, 9.27], [-0.37, 6.61, 9.27], [-6.22, 4.69, 10.15], [-2.71, 6.56, 10.15], [-2.99, 2.74, 10.4], [-6.49, 1.01, 10.39], [-5.26, 2.82, 11.28], [-1.75, 0.93, 11.28], [-4.99, 6.49, 11.35], [-1.49, 4.76, 11.35], [-2.89, 3.22, 12.86], [-6.4, 0.53, 12.86], [-5.18, 6.92, 12.91], [-1.68, 4.34, 12.91], [-0.41, 3.47, 13.49], [-3.92, 0.28, 13.49], [-5.09, 2.6, 13.71], [-1.58, 1.15, 13.71], [-5.42, 5.65, 13.87], [-1.92, 5.61, 13.87], [-6.73, 1.86, 15.5], [-3.22, 1.89, 15.5], [-0.05, 4.91, 15.66], [-3.55, 6.35, 15.66], [-4.72, 4.03, 15.87], [-1.22, 7.22, 15.87], [-6.96, 0.58, 16.45], [-3.46, 3.17, 16.45], [-2.25, 4.28, 16.5], [-5.75, 6.97, 16.5], [-0.15, 0.99, 18.03], [-3.66, 2.76, 18.03], [-6.9, 4.7, 18.08], [-3.39, 6.55, 18.08], [-2.15, 4.69, 18.98], [-5.66, 6.57, 18.98], [-5.95, 2.82, 19.18], [-2.44, 0.94, 19.18], [-1.2, 2.8, 20.07], [-4.71, 0.95, 20.07], [-0.94, 6.51, 20.13], [-4.44, 4.74, 20.13], [-5.85, 3.22, 21.65], [-2.35, 0.53, 21.65], [-1.13, 6.92, 21.71], [-4.64, 4.34, 21.71], [-3.38, 3.47, 22.28], [-6.88, 0.28, 22.28], [-1.04, 2.6, 22.5], [-4.55, 1.15, 22.5], [-1.37, 5.65, 22.66], [-4.88, 5.61, 22.66], [-2.68, 1.86, 24.29], [-6.18, 1.89, 24.29], [-3.01, 4.91, 24.45], [-6.52, 6.35, 24.45], [-0.67, 4.03, 24.67], [-4.18, 7.22, 24.67], [-2.91, 0.58, 25.25], [-6.42, 3.17, 25.25], [-5.21, 4.28, 25.3], [-1.7, 6.97, 25.3], [-3.12, 0.97, 26.83], [-6.63, 2.73, 26.82], [-2.82, 4.65, 26.86], [-6.35, 6.52, 26.87], [-5.1, 4.63, 27.75], [-1.6, 6.51, 27.75], [-1.91, 2.8, 28.04], [-5.39, 0.87, 27.99], [-4.27, 2.74, 28.93], [-0.74, 0.92, 28.8], [-3.89, 6.38, 28.91], [-0.3, 4.64, 29.09], [-1.95, 3.3, 30.47], [-5.44, 0.24, 30.42], [-4.08, 6.8, 30.49], [-0.62, 4.25, 30.66], [-6.62, 3.06, 31.41], [-2.95, 0.42, 30.81], [-4.12, 2.5, 31.29], [-0.71, 0.8, 31.18], [-3.97, 5.46, 31.42], [-0.6, 5.63, 31.52], [-10.84, 2.06, 7.04], [-7.33, 1.68, 7.05], [-10.95, 4.42, 7.02], [-7.44, 6.83, 7.01], [-8.64, 4.18, 7.0], [-12.15, 7.06, 7.0], [-11.03, 0.57, 7.63], [-7.52, 3.17, 7.63], [-13.21, 4.18, 7.66], [-9.71, 7.07, 7.66], [-11.27, 0.82, 9.27], [-7.77, 2.93, 9.28], [-10.89, 4.63, 9.27], [-7.39, 6.61, 9.27], [-13.23, 4.69, 10.15], [-9.73, 6.56, 10.15], [-10.0, 2.74, 10.4], [-13.5, 1.01, 10.39], [-12.27, 2.82, 11.28], [-8.76, 0.93, 11.28], [-12.0, 6.49, 11.35], [-8.5, 4.76, 11.35], [-9.9, 3.22, 12.86], [-13.41, 0.53, 12.86], [-12.2, 6.92, 12.91], [-8.69, 4.34, 12.91], [-7.42, 3.47, 13.49], [-10.93, 0.28, 13.49], [-12.1, 2.6, 13.71], [-8.6, 1.15, 13.71], [-12.43, 5.65, 13.87], [-8.93, 5.61, 13.87], [-13.74, 1.86, 15.5], [-10.23, 1.89, 15.5], [-7.06, 4.91, 15.66], [-10.57, 6.35, 15.66], [-11.74, 4.03, 15.87], [-8.23, 7.22, 15.87], [-13.98, 0.58, 16.45], [-10.47, 3.17, 16.45], [-9.26, 4.28, 16.5], [-12.76, 6.97, 16.5], [-7.16, 0.99, 18.03], [-10.67, 2.76, 18.03], [-13.91, 4.7, 18.08], [-10.4, 6.55, 18.08], [-9.16, 4.69, 18.98], [-12.67, 6.57, 18.98], [-12.96, 2.82, 19.18], [-9.46, 0.94, 19.18], [-8.22, 2.8, 20.07], [-11.72, 0.95, 20.07], [-7.95, 6.51, 20.13], [-11.46, 4.74, 20.13], [-12.87, 3.22, 21.65], [-9.36, 0.53, 21.65], [-8.15, 6.92, 21.71], [-11.65, 4.34, 21.71], [-10.39, 3.47, 22.28], [-13.89, 0.28, 22.28], [-8.05, 2.6, 22.5], [-11.56, 1.15, 22.5], [-8.38, 5.65, 22.66], [-11.89, 5.61, 22.66], [-9.69, 1.86, 24.29], [-13.19, 1.89, 24.29], [-10.02, 4.91, 24.45], [-13.53, 6.35, 24.45], [-7.69, 4.03, 24.67], [-11.19, 7.22, 24.67], [-9.93, 0.58, 25.25], [-13.43, 3.17, 25.25], [-12.22, 4.28, 25.3], [-8.71, 6.97, 25.3], [-10.09, 1.03, 26.81], [-13.65, 2.8, 26.83], [-9.84, 4.69, 26.92], [-13.37, 6.54, 26.91], [-12.1, 4.76, 27.88], [-8.6, 6.52, 27.7], [-8.94, 2.82, 28.06], [-12.42, 1.01, 27.96], [-11.22, 2.85, 28.91], [-7.74, 0.9, 28.89], [-10.72, 6.82, 28.86], [-7.18, 4.61, 29.09], [-8.93, 3.46, 30.48], [-12.55, 0.39, 30.3], [-11.27, 6.91, 30.4], [-7.52, 4.25, 30.66], [-13.64, 3.15, 31.41], [-10.19, 0.22, 31.37], [-11.1, 3.29, 31.42], [-7.73, 0.68, 31.15], [-11.61, 5.38, 30.72], [-7.39, 5.65, 31.49], [-4.23, 6.4, 53.52], [-12.32, 0.83, 52.61], [-1.82, 2.65, 52.79], [-12.32, 4.47, 52.61], [-2.06, 6.39, 52.67], [-2.99, 0.93, 51.76], [-13.66, 6.4, 52.13], [-2.99, 4.36, 51.76], [-13.73, 2.64, 51.77], [-13.65, 2.64, 49.43], [-3.13, 4.51, 49.42], [-13.67, 6.39, 49.66], [-3.13, 0.77, 49.42], [-11.37, 6.39, 48.72], [-0.86, 0.76, 48.72], [-11.37, 2.64, 48.72], [-0.86, 4.52, 48.72], [-0.81, 4.52, 46.35], [-11.33, 2.64, 46.35], [-0.81, 0.77, 46.35], [-11.33, 6.39, 46.35], [-12.54, 0.76, 45.57], [-2.02, 2.64, 45.57], [-12.54, 4.52, 45.57], [-2.02, 6.39, 45.57], [-1.98, 6.39, 43.2], [-12.5, 4.52, 43.2], [-1.98, 2.64, 43.2], [-12.5, 0.77, 43.2], [-13.71, 2.64, 42.43], [-3.19, 4.52, 42.43], [-13.71, 6.39, 42.43], [-3.19, 0.76, 42.43], [-3.15, 0.77, 40.06], [-13.67, 6.39, 40.06], [-3.15, 4.52, 40.06], [-13.67, 2.64, 40.06], [-0.86, 4.52, 39.28], [-11.37, 2.64, 39.28], [-0.86, 0.76, 39.28], [-11.37, 6.39, 39.28], [-11.42, 6.42, 36.94], [-0.89, 0.87, 36.91], [-11.4, 2.62, 36.9], [-0.92, 4.55, 36.91], [-2.09, 6.48, 36.17], [-12.62, 4.53, 36.23], [-2.15, 2.71, 36.01], [-12.66, 0.77, 36.1], [-12.74, 0.71, 33.64], [-2.18, 2.95, 33.59], [-12.43, 4.6, 33.92], [-2.14, 6.94, 33.89], [-0.12, 5.98, 33.29], [-3.34, 5.16, 33.1], [-13.85, 2.94, 33.33], [-11.24, 2.65, 53.52], [-5.31, 4.58, 52.61], [-8.84, 6.4, 52.79], [-5.31, 0.72, 52.61], [-9.07, 2.64, 52.67], [-10.0, 4.68, 51.76], [-6.65, 2.65, 52.13], [-10.01, 0.6, 51.76], [-6.72, 6.4, 51.77], [-6.64, 6.39, 49.43], [-10.14, 0.76, 49.42], [-6.66, 2.64, 49.66], [-10.14, 4.52, 49.42], [-4.36, 2.64, 48.72], [-7.87, 4.52, 48.72], [-4.36, 6.39, 48.72], [-7.87, 0.76, 48.72], [-7.82, 0.77, 46.35], [-4.32, 6.39, 46.35], [-7.82, 4.52, 46.35], [-4.32, 2.64, 46.35], [-5.53, 4.52, 45.57], [-9.04, 6.39, 45.57], [-5.53, 0.76, 45.57], [-9.04, 2.64, 45.57], [-8.99, 2.64, 43.2], [-5.49, 0.77, 43.2], [-8.99, 6.39, 43.2], [-5.49, 4.52, 43.2], [-6.7, 6.39, 42.43], [-10.2, 0.76, 42.43], [-6.7, 2.64, 42.43], [-10.2, 4.52, 42.43], [-10.16, 4.52, 40.06], [-6.66, 2.64, 40.06], [-10.16, 0.77, 40.06], [-6.66, 6.39, 40.06], [-7.87, 0.76, 39.28], [-4.36, 6.39, 39.28], [-7.87, 4.52, 39.28], [-4.36, 2.64, 39.28], [-4.39, 2.56, 36.9], [-7.92, 4.45, 36.93], [-4.39, 6.42, 36.92], [-7.9, 0.73, 36.9], [-9.14, 2.57, 36.06], [-5.65, 0.72, 36.0], [-9.14, 6.34, 36.16], [-5.6, 4.49, 36.33], [-5.52, 4.47, 34.0], [-9.3, 5.94, 33.88], [-5.73, 0.62, 33.56], [-9.19, 2.47, 33.64], [-6.86, 2.69, 33.33], [-10.33, 0.37, 33.23], [-7.06, 6.05, 33.29]], "largest_force_eV_per_A": 0.014}, "notes_on_the_results": {"warnings": ["AlP's bare levels, and so the dipole, are those of its partly filled plane, and may be far from a real surface's. So may the line-up, where the crystals hardly bond."]}, "run_times": ["structure search with the learned potential PET-MAD and D3 (304 atoms): 830 s on 16 vCPUs (AMD EPYC).", "r²SCAN+rVV10 potentials and edges of a bulk crystal in our DFT code, 2 runs (2 to 32 atoms): 12 to 19 s each on 16 vCPUs (AMD EPYC, Intel Xeon).", "HSE06 band edges of a bulk crystal in our DFT code (32 atoms): 12 s on 60 vCPUs (AMD EPYC).", "HSE06 band edges of a bulk crystal in our DFT code (2 atoms): 4 s on 16 vCPUs (AMD EPYC).", "r²SCAN+rVV10 relaxation of a slab in our DFT code, 5 runs (112 to 304 atoms): 50 to 2,350 s each on 16 vCPUs (AMD EPYC, Intel Xeon).", "r²SCAN+rVV10 single point of a slab in our DFT code, 2 runs (304 atoms): 281 to 384 s each on 60 vCPUs (AMD EPYC).", "r²SCAN+rVV10 single point of a slab in our DFT code, 3 runs (112 to 192 atoms): 52 to 287 s each on 16 vCPUs (AMD EPYC, Intel Xeon)."]}